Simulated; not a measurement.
{"series": "Ideal strengths of tetragonal HfO2", "what_changes": "the load", "about": "These values are gathered from the members' own records, and the series may have further members that aren't given here. A pair of members is compared in the methods that have both. The methods disagree on it if two put it in opposite orders, each by more than any stated margin, and it's otherwise too close to tell if one is within that margin. Signs are counted likewise. A percentage is null where the mean size is within the margin. Agreement between methods doesn't show that they're right.", "quantities": [{"quantity": "the peak stress, in GPa", "methods_and_checks": [{"for": ["tension along [0 0 1]", "tension along [1 0 0]", "tension along [1 1 0]"], "about": "The ideal strength is the first peak of the true stress against the engineering strain, along a path that keeps the cell's periodicity and the symmetry that the load leaves. It is an upper bound for a crystal with no defects, and real ones usually fail far below it. Each functional followed its own path in VASP 6.6.1 (a patched build), but any value of HSE06's is an estimate from a single point. On the cases calculated so far, the main method missed its check against published measurements, most of them taken from abstracts or at second hand: the limit in tension should be at least the strength of the best whiskers, nanowires and sheets, and was 2.4 times that at the median of 31 axes. But it was over 10% below in 5, mostly fcc metals along [1 1 0], whose measurements are themselves doubtful. Over all, the order was right in 84% of the pairs whose measurements differ by over 30%."}, {"for": ["shear on (0 1 0) along [0 0 1]", "shear on (0 1 0) along [1 0 0]", "shear on (0 1 1) along [1 0 0]"], "about": "The ideal strength is the first peak of the true stress against the engineering strain, along a path that keeps the cell's periodicity and the symmetry that the load leaves. It is an upper bound for a crystal with no defects, and real ones usually fail far below it. Each functional followed its own path in VASP 6.6.1 (a patched build), but any value of HSE06's is an estimate from a single point. On the cases calculated so far, the main method missed its check against published measurements, most of them taken from abstracts or at second hand: a crystal's lowest limit in shear differed from the stress at an indenter's first pop-in by 38% (1.9 GPa) at the median of 22 crystals, and was the higher in 12, and the order was right in 83% of the pairs whose measurements differ by over 30%."}], "members": [{"member": "tension along [0 0 1]", "note": "In r²SCAN the path becomes unstable at about 2.3% strain and 6.4 GPa, which is 33% of its highest stress, by a long elastic wave that runs along about (1, 0, 0) in x, y and z and moves the atoms along (0, 0, 1). Beyond that the crystal would leave this path. It may fail there, or turn into a less symmetric form that carries more, which wasn't followed.", "r2SCAN": 19.4, "PBEsol": 19.5, "RPBE": 11.8, "HSE06": 18.1}, {"member": "tension along [1 0 0]", "note": "In r²SCAN the path becomes unstable at about 1.08% strain and 2.62 GPa, which is 8% of its highest stress, by a soft phonon at Γ. Beyond that the crystal would leave this path. It may fail there, or turn into a less symmetric form that carries more, which wasn't followed. The functionals peak at very different strains, so they may not fail in the same way.", "r2SCAN": 31.1, "PBEsol": 30.1, "RPBE": 10.2, "HSE06": 29.8}, {"member": "tension along [1 1 0]", "note": "In r²SCAN the path becomes unstable at about 2.8% strain and 13.0 GPa, which is 13% of its highest stress, by a long elastic wave that runs along about (1, 0, 0) in x, y and z and moves the atoms along (0, 1, 0), or else by a phonon at Γ, which is imaginary in the same test. Beyond that the crystal would leave this path. It may fail there, or turn into a less symmetric form that carries more, which wasn't followed.", "r2SCAN": 103.7, "PBEsol": 98.1, "RPBE": 82.9, "HSE06": 111.1}, {"member": "shear on (0 1 0) along [0 0 1]", "note": "In RPBE there is no peak. The crystal gave way before a strain of 0.35%, so it has no strength under this load that could be resolved.", "r2SCAN": 0.56, "PBEsol": 0.79, "HSE06": 0.41}, {"member": "shear on (0 1 0) along [1 0 0]", "note": "In r²SCAN the path becomes unstable at about 5.9% strain and 10.9 GPa, which is 42% of its highest stress, by a long elastic wave that runs along about (-0.4, 0, 0.9) in x, y and z and moves the atoms along (0, 1, 0), or else by a phonon at Γ, which is imaginary in the same test. Beyond that the crystal would leave this path. It may fail there, or turn into a less symmetric form that carries more, which wasn't followed.", "r2SCAN": 26.2, "PBEsol": 26.0, "RPBE": 17.6, "HSE06": 25.3}, {"member": "shear on (0 1 1) along [1 0 0]", "note": "In RPBE there is no peak. The crystal gave way before a strain of 0.35%, so it has no strength under this load that could be resolved.", "r2SCAN": 1.0, "PBEsol": 1.42, "HSE06": 0.73}], "agreement": {"margin": 0.2, "all methods": {"on_each_member's_sign": {"agree": 6, "disagree": 0}, "on_each_pair's_order": {"agree": 13, "disagree": 2}}, "PBEsol against r2SCAN": {"on_each_member's_sign": {"agree": 6, "disagree": 0}, "on_each_pair's_order": {"agree": 15, "disagree": 0}, "mean_difference": -1.01, "mean_absolute_difference_as_percent_of_the_mean_size": 4.1, "mean_absolute_difference_in_changes_between_members_as_percent_of_their_mean_size": 5.6}, "HSE06 against r2SCAN": {"on_each_member's_sign": {"agree": 6, "disagree": 0}, "on_each_pair's_order": {"agree": 15, "disagree": 0}, "mean_difference": 0.58, "mean_absolute_difference_as_percent_of_the_mean_size": 6.2, "mean_absolute_difference_in_changes_between_members_as_percent_of_their_mean_size": 7.8}, "RPBE against r2SCAN": {"on_each_member's_sign": {"agree": 4, "disagree": 0}, "on_each_pair's_order": {"agree": 4, "disagree": 2}, "mean_difference": -14.5, "mean_absolute_difference_as_percent_of_the_mean_size": 32.1, "mean_absolute_difference_in_changes_between_members_as_percent_of_their_mean_size": 20.2}}}, {"quantity": "the strain at the peak, in per cent", "methods_and_checks": [{"for": ["tension along [0 0 1]", "tension along [1 0 0]", "tension along [1 1 0]"], "about": "The ideal strength is the first peak of the true stress against the engineering strain, along a path that keeps the cell's periodicity and the symmetry that the load leaves. It is an upper bound for a crystal with no defects, and real ones usually fail far below it. Each functional followed its own path in VASP 6.6.1 (a patched build), but any value of HSE06's is an estimate from a single point. On the cases calculated so far, the main method missed its check against published measurements, most of them taken from abstracts or at second hand: the limit in tension should be at least the strength of the best whiskers, nanowires and sheets, and was 2.4 times that at the median of 31 axes. But it was over 10% below in 5, mostly fcc metals along [1 1 0], whose measurements are themselves doubtful. Over all, the order was right in 84% of the pairs whose measurements differ by over 30%."}, {"for": ["shear on (0 1 0) along [0 0 1]", "shear on (0 1 0) along [1 0 0]", "shear on (0 1 1) along [1 0 0]"], "about": "The ideal strength is the first peak of the true stress against the engineering strain, along a path that keeps the cell's periodicity and the symmetry that the load leaves. It is an upper bound for a crystal with no defects, and real ones usually fail far below it. Each functional followed its own path in VASP 6.6.1 (a patched build), but any value of HSE06's is an estimate from a single point. On the cases calculated so far, the main method missed its check against published measurements, most of them taken from abstracts or at second hand: a crystal's lowest limit in shear differed from the stress at an indenter's first pop-in by 38% (1.9 GPa) at the median of 22 crystals, and was the higher in 12, and the order was right in 83% of the pairs whose measurements differ by over 30%."}], "members": [{"member": "tension along [0 0 1]", "note": "In r²SCAN the path becomes unstable at about 2.3% strain and 6.4 GPa, which is 33% of its highest stress, by a long elastic wave that runs along about (1, 0, 0) in x, y and z and moves the atoms along (0, 0, 1). Beyond that the crystal would leave this path. It may fail there, or turn into a less symmetric form that carries more, which wasn't followed.", "r2SCAN": 15.0, "PBEsol": 15.0, "RPBE": 15.0}, {"member": "tension along [1 0 0]", "note": "In r²SCAN the path becomes unstable at about 1.08% strain and 2.62 GPa, which is 8% of its highest stress, by a soft phonon at Γ. Beyond that the crystal would leave this path. It may fail there, or turn into a less symmetric form that carries more, which wasn't followed. The functionals peak at very different strains, so they may not fail in the same way.", "r2SCAN": 35.0, "PBEsol": 35.0, "RPBE": 8.6}, {"member": "tension along [1 1 0]", "note": "In r²SCAN the path becomes unstable at about 2.8% strain and 13.0 GPa, which is 13% of its highest stress, by a long elastic wave that runs along about (1, 0, 0) in x, y and z and moves the atoms along (0, 1, 0), or else by a phonon at Γ, which is imaginary in the same test. Beyond that the crystal would leave this path. It may fail there, or turn into a less symmetric form that carries more, which wasn't followed.", "r2SCAN": 47.5, "PBEsol": 47.5, "RPBE": 45.0}, {"member": "shear on (0 1 0) along [0 0 1]", "note": "In RPBE there is no peak. The crystal gave way before a strain of 0.35%, so it has no strength under this load that could be resolved.", "r2SCAN": 3.5, "PBEsol": 4.4}, {"member": "shear on (0 1 0) along [1 0 0]", "note": "In r²SCAN the path becomes unstable at about 5.9% strain and 10.9 GPa, which is 42% of its highest stress, by a long elastic wave that runs along about (-0.4, 0, 0.9) in x, y and z and moves the atoms along (0, 1, 0), or else by a phonon at Γ, which is imaginary in the same test. Beyond that the crystal would leave this path. It may fail there, or turn into a less symmetric form that carries more, which wasn't followed.", "r2SCAN": 18.3, "PBEsol": 19.1, "RPBE": 14.0}, {"member": "shear on (0 1 1) along [1 0 0]", "note": "In RPBE there is no peak. The crystal gave way before a strain of 0.35%, so it has no strength under this load that could be resolved.", "r2SCAN": 2.4, "PBEsol": 3.0}], "agreement": {"margin": 2.0, "all methods": {"on_each_member's_sign": {"agree": 6, "disagree": 0}, "on_each_pair's_order": {"agree": 11, "disagree": 2, "too_close_to_tell": 2}}, "PBEsol against r2SCAN": {"on_each_member's_sign": {"agree": 6, "disagree": 0}, "on_each_pair's_order": {"agree": 14, "disagree": 0, "too_close_to_tell": 1}, "mean_difference": 0.383, "mean_absolute_difference_as_percent_of_the_mean_size": 1.9, "mean_absolute_difference_in_changes_between_members_as_percent_of_their_mean_size": 2.3}, "RPBE against r2SCAN": {"on_each_member's_sign": {"agree": 4, "disagree": 0}, "on_each_pair's_order": {"agree": 3, "disagree": 2, "too_close_to_tell": 1}, "mean_difference": -8.3, "mean_absolute_difference_as_percent_of_the_mean_size": 28.7, "mean_absolute_difference_in_changes_between_members_as_percent_of_their_mean_size": 70.9}}}]}